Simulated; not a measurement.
{"reaction": "WO2Cl2 + GeH4 → WH(O)2Cl + GeH3Cl", "what": "Exchange of ligands in the gas: Cl on W changes places with H on the Ge of GeH4.", "about": "One reaction of two uncharged molecules in the gas. The first is a precursor for atomic layer or chemical vapour deposition, a fragment of one or the product of its earlier exchanges, and the other a co-reactant, etchant, by-product or radical that it may meet. Such reactions run where doses overlap, and are only analogues of those on a surface. The reaction was listed by rule, so the same pair may react faster in another way, and its molecules may never have been made. Each is taken as a monomer, though some, such as BH3 and many of Al's, dimerise. Formulas show which atoms are joined, and no multiple bonds.", "method": {"program": "PySCF 2.15.1, in Gaussian basis sets with density fitting. Elements beyond Kr have scalar-relativistic core potentials, and lighter ones no relativity.", "search": "The learned potential OrbMol-v2 searched each molecule's shapes, conformers and spins. It sought the path from random guesses with the bonds half made, and by drawing the free molecules together, and followed each saddle down on both sides. Isomers of one complex are taken to interconvert freely.", "structures": "The lowest few forms of each molecule and the lowest path's saddles were relaxed in ωB97X-D3(BJ), in def2-TZVP with def2-SVP on C and H. So were that path's intermediates, and the reactants' complex and the deepest one where the potential binds them by over 34 kJ/mol, in one whole spin. That functional also gave the harmonic vibrations (by finite differences), the dipoles, the Mayer bond orders and the Hirshfeld charges, whose free atoms are spherical, spin-restricted Hartree–Fock ones.", "energies": "Single points on those structures in def2-TZVPD, with no counterpoise correction. ωB97M-V is the main method, and each molecule has the spin that is lowest in it. Open shells are unrestricted, and so is a singlet saddle, pair's complex or molecule with a partly filled d shell, where ωB97X-D3(BJ) finds that lower. Those states were tested for stability only in that functional, from which the others start. The d⁰ molecules of Cr, Ru and Os were tested too, unless a doubt says otherwise, but are taken as open shells only where all four functionals prefer that by 8 kJ/mol or more, since exact exchange favours it. Other singlet molecules are restricted and untested. r²SCAN has no exact exchange, and usually puts barriers too low. Spin–orbit coupling is left out, but for the levels of free O, OH and halogen atoms, which are from separate first-order PBE0 runs in our DFT code.", "CCSD(T)": "On restricted Hartree–Fock orbitals with a frozen core, in def2-TZVPP, plus MP2's change on going to def2-QZVPP. It isn't extrapolated to a complete basis. Transition metals' outer s and p shells, and the d shells of Ga to Br and In to I, are correlated in these valence bases with no counterpoise correction, which overbinds their saddles and complexes (by up to 26 kJ/mol, or 39%, in a few tests in MP2).", "thermal_terms": "Ideal gases at 1 bar, of rigid rotors with unscaled harmonic vibrations, each in one conformer. The entropy of modes under about 100 cm⁻¹ is damped by Grimme's formula. All the methods share these terms.", "rates": "Transition-state theory from the free reactants over each saddle, with Eckart's tunnelling. That is in series with their meeting, as hard spheres 5 Å across, and with the products' parting, by detailed balance with such a meeting (or for a single product, with its falling apart at kT/h). They're forward rates, in the limit of high pressure, with any complex in a steady state. An error of 10 kJ/mol changes one eightfold at 300 °C. The shared entropies' error can be tenfold too, and isn't in the spread."}, "known_errors": ["Against measurements on small molecules, ωB97M-V missed three of our five marks. Its reaction enthalpies are off by 7 kJ/mol on average (8%) in 27 cases with no transition metal, which passed, and by 20 (24%) in 14 with one, which missed. Its 16 rates of abstraction are off threefold on average, which passed. Its 12 other rates are off twentyfold, and their changes between like cases by 106%, which missed. The worst are its only two of transition metals: Ti(NMe2)4 with NH3 is ten million times too slow, for no known reason, and Fe(CO)4 with H2, which changes spin, 20,000 times too fast. Its 20 activation energies are off by 7 kJ/mol (42%), which missed. In that order CCSD(T), which lacks that Ti case, is off by 6%, 16%, elevenfold, eightfold and 21%. Four more cases have no calculated rate. Nearly all the rates are of silanes and germanes, and none is of Mo, W, Ru, Rh or Ir, nor of an exchange between centres, a silylation, an addition to an oxo or a transfer of O.", "In 47 random cases with a rate, most of them small, a separate search from other random starts gave one over ten times higher in 1 (2%), by 300,000 times, and over ten times lower in 2.", "DFT refines only the potential's lowest saddle for a stage, unless that fails. "], "molecules": {"WO2Cl2": {"spin": "singlet", "reacting_bonds": ["W–Cl 2.25 Å, order 1.09"], "charges_e": ["W +0.78"], "dipole_D": 1.84, "symmetry_number": 2}, "GeH4": {"spin": "singlet", "reacting_bonds": ["Ge–H 1.53 Å, order 0.96"], "charges_e": ["Ge +0.24"], "dipole_D": 0.0, "symmetry_number": 12}, "WH(O)2Cl": {"spin": "singlet", "reacting_bonds": ["W–H 1.72 Å, order 0.97"], "charges_e": ["W +0.77"], "dipole_D": 2.14, "symmetry_number": 1}, "GeH3Cl": {"spin": "singlet", "reacting_bonds": ["Ge–Cl 2.15 Å, order 1.01"], "charges_e": ["Ge +0.33"], "dipole_D": 2.04, "symmetry_number": 3}}, "reaction_enthalpy_at_298_K_kJ_mol": {"ωB97M-V": 56.9, "PW6B95-D3(BJ)": 63.6, "PBE0-D3(BJ)": 64.3, "r²SCAN-D4": 73.1, "CCSD(T)": 63.7, "range": "16.2 kJ/mol, 25% of their mean size", "signs": "agree"}, "of_which_zero_point_kJ_mol": 2.0, "reaction_entropy_at_298_K_J_mol_K": 23.6, "ωB97M-V_reaction_free_energy_at_1_bar_kJ_mol": {"100 °C": 48.0, "200 °C": 45.5, "300 °C": 43.0, "400 °C": 40.6}, "paths": [{"whole_spin": "singlet", "tries": 192, "path": "The lowest found. A lower one may exist.", "stages": [{"saddle_between": "the reactants' complex and the products' complex, by descents in DFT", "imaginary_mode_cm-1": "268i", "enthalpy_over_the_free_reactants_at_298_K_kJ_mol": {"ωB97M-V": 117.3, "PW6B95-D3(BJ)": 112.6, "PBE0-D3(BJ)": 110.5, "r²SCAN-D4": 117.7, "CCSD(T)": 117.3, "range": "7.2 kJ/mol, 6% of their mean size", "signs": "agree"}, "of_which_zero_point_kJ_mol": 6.3, "entropy_at_298_K_J_mol_K": -141.1, "parting": ["W–Cl 2.49 Å, order 0.58", "Ge–H 1.82 Å, order 0.38"], "forming": ["W–H 1.79 Å, order 0.50", "Ge–Cl 2.50 Å, order 0.49"], "other_bonds_between_the_two": ["W–Ge 3.23 Å, order 0.15"], "charge_on_the_first_reactants_atoms_e": -0.19, "structure_Å": "W 0.00 0.00 0.00; Cl -2.05 0.73 -1.21; Cl -0.98 1.13 1.75; O 0.33 -1.54 0.63; O 1.47 0.79 -0.29; Ge -0.65 0.03 -3.17; H -0.02 -0.73 -1.64; H -0.12 -1.32 -3.68; H 0.36 1.17 -3.19; H -1.94 0.34 -3.95"}], "lowest_complexes_found": [{"what": "the products' complex", "enthalpy_over_the_free_reactants_at_298_K_kJ_mol": {"ωB97M-V": 33.1, "PW6B95-D3(BJ)": 38.2, "PBE0-D3(BJ)": 41.2, "r²SCAN-D4": 50.5, "range": "17.4 kJ/mol, 43% of their mean size", "signs": "agree"}, "entropy_at_298_K_J_mol_K": -127.0, "parting": ["W–Cl 2.86 Å, order 0.24", "Ge–H 4.36 Å, order 0.00"], "forming": ["W–H 1.72 Å, order 0.96", "Ge–Cl 2.20 Å, order 0.84"], "charge_on_the_first_reactants_atoms_e": -0.17}]}], "rates": {"°C": [100, 200, 300, 400], "log10_rate_constant_cm3_per_molecule_and_s": {"ωB97M-V": [-30.3, -26.7, -24.3, -22.6], "PW6B95-D3(BJ)": [-29.6, -26.1, -23.9, -22.3], "PBE0-D3(BJ)": [-29.3, -25.9, -23.7, -22.1], "r²SCAN-D4": [-30.3, -26.7, -24.3, -22.7], "CCSD(T)": [-30.2, -26.7, -24.3, -22.6], "range": [1.0, 0.8, 0.6, 0.6]}, "ωB97M-V_log10_chance_per_collision": [-20.7, -17.2, -14.9, -13.2], "ωB97M-V_limited_at_300_°C_by": "a saddle", "ωB97M-V_tunnelling_factor_at_the_highest_saddle": [1.0, 1.0, 1.0, 1.0]}, "run_times": ["search over shapes, conformers and spins, with the learned potential OrbMol-v2, 4 runs (5 atoms): 10 to 21 s each on 4 vCPUs (AMD EPYC, Intel Xeon).", "ωB97X-D3(BJ) relaxations and vibrations, and single points in four functionals, in PySCF, 2 runs (5 atoms): 89 to 180 s each on 8 vCPUs (AMD EPYC, Intel Xeon).", "ωB97X-D3(BJ) relaxations and vibrations, and single points in four functionals, in PySCF, 2 runs (5 atoms): 24 to 82 s each on 4 vCPUs (AMD EPYC).", "search for a reaction's path, with the learned potential OrbMol-v2, 2 runs (10 atoms): 209 to 272 s each on 16 vCPUs (AMD EPYC, Intel Xeon).", "ωB97X-D3(BJ) saddle search and vibrations, and single points in four functionals, in PySCF (10 atoms): 2,437 s on 8 vCPUs (AMD EPYC).", "ωB97X-D3(BJ) relaxation of a complex, its vibrations, and single points in four functionals, in PySCF (10 atoms): 794 s on 8 vCPUs (AMD EPYC).", "CCSD(T) in a triple-zeta basis, and MP2 in that and a quadruple-zeta one, in PySCF (10 atoms): 1,728 s on 16 vCPUs (AMD EPYC).", "CCSD(T) in a triple-zeta basis, and MP2 in that and a quadruple-zeta one, in PySCF, 2 runs (5 atoms): 80 to 248 s each on 8 vCPUs (AMD EPYC).", "CCSD(T) in a triple-zeta basis, and MP2 in that and a quadruple-zeta one, in PySCF, 2 runs (5 atoms): 41 to 44 s each on 4 vCPUs (AMD EPYC)."]}